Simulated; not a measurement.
{"formula": "Ba3AgPdO6", "space_group": "R-3c", "property": "lattice thermal conductivity", "of": {"temperature_K": 300}, "method": {"name": "harmonic phonons by finite displacements in r²SCAN", "program": "Our DFT code for the forces and phonopy 4.13 for the interpolation, with our own scripts for the force constants and sums", "known_error": "In our tests of r²SCAN, 11 of 136 crystals with a measured structure had an imaginary mode, and in 7 crystals whose lowest mode was at 20i to 73i cm⁻¹, VASP's lay within 9 cm⁻¹ of it."}, "notes": ["The electrons are smeared by 0.15 eV, which weakens any anomaly that comes from the Fermi surface.", "The k-points can move a metal's low modes far: in our tests a denser mesh raised one by half in one metal, and made a large imaginary one real in another.", "The spectrum is that of this magnetic state, and weak moments that the real metal lacks could hide an instability.", "Wavevectors q are in the reciprocal axes of the conventional cell.", "The remaining notes are on the crystal's structure and ground state.", "Without a U, r²SCAN can turn an insulating oxide or halide with moments into a metal.", "r²SCAN can give a metal moments that are too large, or that the real one lacks, and can choose the wrong order."], "caution": "Some of these results are doubtful; see the notes after them.", "structure": {"cell": {"a": 10.071, "c": 12.023}, "sites": [["Ag", "6a", 0, 0, 0.25], ["Ba", "18e", 0.3585, 0, 0.25], ["Pd", "6b", 0, 0, 0], ["O", "36f", 0.0156, 0.1673, 0.3984]], "relaxed_in": "r²SCAN", "starting_structure": "a guess, made by putting other elements into another crystal's structure, and relaxing or resizing it with learned potentials"}, "values": {"conductivity_W_per_m_K": null}, "ground_state": {"method": "r²SCAN", "program": "our DFT code", "energy_above_hull_meV_per_atom": 13, "magnetic_order": "ferromagnetic", "kind_of_order_is_decided_in_this_method": false}, "notes_on_the_results": {"notes": ["No conductivity was calculated, since the Boltzmann equation needs every phonon to be real.", "The imaginary modes weren't calculated again with more k-points, although too few can make one where the bands are steep.", "There are imaginary modes at 4 of the 4 wavevectors that were calculated. The lowest calculated mode is 169i cm⁻¹ at q = (0, 1/2, 1). It has 57% of its kinetic energy on Ag, 30% on O and 11% on Pd, and moves the atoms mostly perpendicular to c. So in r²SCAN the crystal would distort at 0 K, but that functional can invent such a mode in a magnetic metal. In our test it gave a stable ferromagnet (hcp Co) a mode of about 250i cm⁻¹ in two codes, where PBEsol has a real one at 266 cm⁻¹.", "The remaining notes are on the crystal's structure and ground state.", "The magnetic order is undecided, since the lowest states are too close to rank with confidence.", "The Ag ions lie on a symmetry axis and, by a rough count from the net moment, may have their d level partly filled. Uniform strains that split it led to no clearly lower state, but no run started from a Jahn–Teller distortion that alternates from ion to ion. So r²SCAN could have missed a gap that needs such a distortion, or an order of the orbitals or charges.", "The ground state's Fermi level lies about 0.3 eV below a gap of about 1.5 eV, with 2 holes between them for every 22 atoms."]}, "run_times": {"this_property": ["Our DFT code, r²SCAN single point, 57 runs (spin-polarised): from 20 s (22 atoms, 128 k-points) to 3.3 min (44 atoms, 4×4×4 k-mesh) on 16 vCPUs (AMD EPYC), summing to 98 min.", "phonopy, phonon spectrum and thermal properties from given force constants (22 atoms): 3 s on 4 vCPUs (AMD EPYC).", "phonopy, phonon density of states from given force constants (22 atoms): 2 s on 4 vCPUs (AMD EPYC).", "Together these used 26 vCPU-hours."]}}